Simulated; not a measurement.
{"material": "Fd-3m LiZn(110) on Ia-3 Lu₂O₃(110)", "family": "metals on semiconductors and insulators", "design": {"substrate": "Lu2O3", "film": "LiZn", "fit": 1}, "method": "One abrupt interface between two stoichiometric slabs in vacuum, at 0 K, with the film strained to the substrate. Indices are on the axes of each space group's standard setting. Each crystal was relaxed beforehand in r²SCAN+rVV10 in VASP. The learned potential PET-MAD ranked its faces and endings, and with D3 chose the arrangement, and but for magnetic metals and some other magnets set the film's thinning and inner displacements and each slab's far face, which DFT holds as they are. r²SCAN+rVV10 in our DFT code (PAW, 480 eV, dipole correction) relaxed up to 6 Å on each side of the interface, and the same atoms of each slab alone, for up to three pairs of endings. The values are those of the pair with the highest work of separation less the cost of its two cuts, which is the potential's less what the bare slabs gain in DFT. Band edges are those of the unstrained bulk crystals in HSE06, plus any spin–orbit shift from r²SCAN in VASP, lined up by the atoms' potentials in each slab's middle, and followed to the interface along any field there.", "check_against_measurements": {"summary": "The barriers were compared with published measurements on 249 pairs, whatever face was measured and with a pair's two barriers related by its measured gap, and were 0.45 eV off for electrons and 0.53 for holes (root mean square), with the largest misses on wide gaps. Their differences between two substrates under one metal beat predicting none, though for electrons only narrowly without the gaps of over 5 eV, but those between two metals on one substrate didn't: they were 0.44 eV off against 0.38, though 70% of those measured at 0.2 eV or more had the right sign. The works were compared with those of 62 pairs, mostly from liquid drops on ceramics or glass and then raised by 28% (the median by which the solid metals' calculated surface energies exceed their liquids' measured surface tensions), and were 0.76 J/m² too high on average, most of all on nitrides, SiC and diamond, and their differences were worse than predicting none (1.04 against 0.54 J/m²). The dipole is unchecked. Where two metals' barriers were calculated to differ by 0.65 eV or more, the measured difference was typically a third of that, so a ranking of metals is the calculation's, and may not hold in real contacts. The 25 electron barriers that were calculated at 0.6 eV or less, with 1.5 eV or more for holes, were 0.5 eV too low on average. About a fifth of the library was added after this comparison: most of its magnets, ordered alloys and semimetals, every crystal of over 24 atoms, and those with Pr, Nd or a noble gas. Eleven electron barriers with those metals, seven of them Cr's, were then 0.77 eV off, or 0.43 without Cr on BN, which was 2.2 eV too low. Three more were stopped unfinished.", "properties": {"electron barrier": {"bar": "missed, with an error in a change of substrate of 0.63 eV, against a bar of 0.40 and 1.31 for predicting no change", "least_change_taken_as_resolved": "0.65 eV"}, "hole barrier": {"bar": "missed, with an error in a change of substrate of 0.80 eV, against a bar of 0.40 and 1.71 for predicting no change", "least_change_taken_as_resolved": "0.8 eV"}}, "failed": {"a barrier's change between two metals on one substrate": "an error of 0.44 eV, against a bar of 0.40 and 0.38 for predicting no change", "work of separation": "an error in a change of 1.04 J/m², against a bar of 0.45 and 0.54 for predicting no change"}}, "warnings": ["The 4f electrons of Lu are held in the core, as for a trivalent atom, by pslibrary's PAW files with an added f projector that was set by agreement with VASP.", "Only those faces of Lu₂O₃ that have small cells were tried, so it may have one of lower energy.", "Nothing tests how far the two crystals would react in time, or whether this interface could be grown. Other faces, endings or oxygen contents can give very different values."], "caution": "Some of these results are doubtful; see the notes after them.", "substrate": {"formula": "Lu2O3", "space_group": "Ia-3", "face": "(110)", "cells_in_the_ending": 1, "outer_planes_before_relaxing": "LuO₃, Lu₃O₂ at 0.4 Å, O at 0.6 Å, Lu₃O₃ at 2.0 Å", "on_the_relaxed_bare_face": "each element's outermost atom lies at a depth of 0.0 Å for O and 0.2 Å for Lu", "hse06_gap_eV": 5.72, "r2scan_rvv10_gap_without_spin_orbit_coupling_eV": 4.64, "spin_orbit_coupling_included": true, "bare_ionisation_energy_eV": 6.21, "bare_electron_affinity_eV": 0.5}, "film": {"formula": "LiZn", "space_group": "Fd-3m", "face": "(110)", "cells_in_the_ending": 1, "outer_planes_before_relaxing": "Li₂Zn₂, Li₂Zn₂ at 2.1 Å", "on_the_relaxed_bare_face": "each element's outermost atom lies at a depth of 0.0 Å for Li and 0.3 Å for Zn", "note": "The lattice lengths are the unstrained crystal's, and the bare levels the strained film's.", "bare_work_function_eV": 4.03}, "fit": "6 cells of LiZn(110) on 2 of Lu₂O₃(110), with [1-1-1] along [001], in 148.3 Å² and 344 atoms; the film is strained by −2.7% and −2.7% in the plane and +0.9% along its normal", "values": {"electron_barrier_eV": 1.84, "hole_barrier_eV": 3.88, "work_of_separation_J_per_m2": 1.28, "shortest_distance_across_A": 1.78, "interface_dipole_eV": 1.69}, "standard_errors": {"electron_barrier_eV": 0.01, "hole_barrier_eV": 0.01, "interface_dipole_eV": 0.12, "shortest_distance_across_A": 0.01}, "definitions": {"electron_barrier_eV": "The substrate's conduction edge less the Fermi level.", "hole_barrier_eV": "The Fermi level less the substrate's valence edge.", "work_of_separation_J_per_m2": "The energy to part the interface into two relaxed slabs, with the film still strained.", "shortest_distance_across_A": "The shortest distance between an atom of the substrate and one of the film.", "interface_dipole_eV": "How far joining raises the film's levels against the substrate's, from where a common vacuum level puts them.", "standard_errors": "Rough allowances for tied endings, a field in a slab, charge in r²SCAN's bands or a semimetal's gap on the k-mesh. They aren't statistical, and leave out the method's own error."}, "search": ["the learned potential PET-MAD, with D3's dispersion, relaxed 32 placings of 2 pairs of endings, and has a work of separation of 1.42 J/m² for this one", "Lu₂O₃ ends, before relaxing and in one cell of its face, in LuO₃, Lu₃O₂ at 0.4 Å, O at 0.6 Å, Lu₃O₃ at 2.0 Å", "LiZn ends, before relaxing and in one cell of its face, in Li₂Zn₂, Li₂Zn₂ at 2.1 Å"], "other_endings": ["in the same DFT with Lu₂O₃ ending in Lu₃O₃, LuO₃ at 0.4 Å, LuO₃ at 1.8 Å, Lu₃O₂ at 2.2 Å, which ranks 0.00 J/m² behind: electron barrier 1.81 eV, hole barrier 3.91 eV, dipole +1.93 eV and work of separation 1.28 J/m², with a bare ionisation energy of 6.01 eV for Lu₂O₃ and Li–O nearest across (its joined cell's furthest atom, of Li, moved 3.07 Å; less sure, for a rearranged joined cell)", "another pair of endings ties with the first, in this ranking or in the potential's alone, so its values could have come first"], "bonding": "shortest distance across 1.78 Å (Li–O, the film's atom first); contacts within 1.17 times their covalent radii and 0.7 Å of both atoms' shortest: Li–O 6.7 per nm² at 1.78–2.01 Å, Zn–O 0.7 per nm² at 2.05 Å, Zn–Lu 6.1 per nm² at 3.01–3.48 Å, Li–Lu 4.0 per nm² at 3.21–3.59 Å", "structure": {"cell_A": [[5.912, 8.36, 0.0], [-11.824, 8.36, 0.0], [0.0, 0.0, 43.2]], "symbols": "Lu O O O Lu Lu O O O Lu O Lu O O Lu Lu O O Lu O Lu O O O Lu Lu O O O Lu O Lu O O Lu Lu O O Lu O Lu O O O Lu Lu O O O Lu O Lu O O Lu Lu O O Lu O Lu O O O Lu Lu O O O Lu O Lu O O Lu Lu O O Lu O Lu O O O Lu Lu O O O Lu O Lu O O Lu Lu O O Lu O Lu O O O Lu Lu O O O Lu O Lu O O Lu Lu O O Lu O Lu O O O Lu Lu O O O Lu O Lu O O Lu Lu O O Lu O Lu O O O Lu Lu O O O Lu O Lu O O Lu Lu O O Lu O Lu O O O Lu Lu O O O Lu O Lu O O Lu Lu O O Lu O Lu O O O Lu Lu O O O Lu O Lu O O Lu Lu O O Lu O Li Li Zn Zn Li Li Zn Zn Li Li Zn Zn Li Li Zn Zn Li Li Zn Zn Li Li Zn Zn Li Li Zn Zn Li Li Zn Zn Li Li Zn Zn Li Li Zn Zn Li Li Zn Zn Li Li Zn Zn Li Li Zn Zn Li Li Zn Zn Li Li Zn Zn Li Li Zn Zn Li Li Zn Zn Li Li Zn Zn Li Li Zn Zn Li Li Zn Zn Li Li Zn Zn Li Li Zn Zn Li Li Zn Zn Li Li Zn Zn Li Li Zn Zn Li Li Zn Zn Li Li Zn Zn Li Li Zn Zn Li Li Zn Zn Li Li Zn Zn Li Li Zn Zn Li Li Zn Zn Li Li Zn Zn Li Li Zn Zn Li Li Zn Zn Li Li Zn Zn", "substrate_atoms": 200, "positions_from_the_learned_potential_A": [[1.67, 4.94, 6.58], [5.23, 7.74, 6.51], [-6.86, 9.11, 6.51], [-8.02, 13.32, 6.59], [-7.61, 11.17, 6.78], [-1.71, 7.02, 6.8], [-5.55, 11.52, 6.9], [1.95, 2.93, 6.85], [-0.44, 5.33, 6.68], [-4.77, 9.49, 6.96], [-0.74, 8.27, 8.12], [4.24, 6.38, 8.09], [1.95, 6.17, 8.25], [-0.46, 2.19, 8.41], [-4.39, 12.5, 8.34], [-7.42, 8.33, 8.42], [-5.45, 14.47, 8.52], [-7.92, 10.46, 8.77], [-10.19, 10.31, 8.72], [-5.26, 8.45, 8.78], [-1.29, 7.15, 10.08], [-5.45, 11.51, 10.13], [-7.87, 13.8, 10.1], [-0.45, 5.08, 10.22], [1.68, 5.51, 10.32], [-4.26, 9.69, 10.29], [1.97, 3.37, 10.38], [0.81, 7.6, 10.47], [-11.0, 9.11, 10.48], [-7.57, 11.65, 10.53], [3.79, 8.36, 11.8], [-4.63, 12.68, 11.88], [-2.25, 6.5, 11.89], [-8.16, 10.13, 12.04], [4.43, 6.27, 12.12], [1.48, 2.09, 12.12], [-0.7, 2.41, 12.21], [2.25, 6.04, 12.36], [1.67, 8.22, 12.36], [-6.74, 12.55, 12.44], [-4.24, 9.27, 13.69], [2.12, 3.41, 13.77], [-0.83, 4.95, 13.78], [-10.85, 9.18, 13.86], [-1.67, 7.04, 13.93], [-7.59, 11.22, 13.93], [0.45, 7.46, 14.01], [4.94, 7.13, 14.09], [-6.36, 9.41, 14.1], [1.28, 5.36, 14.17], [-6.62, 12.45, 15.42], [1.28, 2.23, 15.5], [-3.93, 10.41, 15.51], [2.51, 6.41, 15.66], [-7.39, 8.36, 15.74], [-1.48, 4.18, 15.74], [-8.42, 10.31, 15.83], [-1.98, 6.31, 15.98], [-7.19, 14.49, 15.98], [0.7, 4.27, 16.06], [-7.19, 11.36, 17.31], [0.45, 7.31, 17.39], [-10.85, 9.59, 17.4], [-6.36, 9.26, 17.48], [-4.24, 9.68, 17.56], [1.67, 5.5, 17.56], [4.94, 7.54, 17.63], [-5.08, 11.78, 17.71], [-8.04, 13.31, 17.72], [-1.67, 7.45, 17.8], [0.82, 4.18, 19.08], [-7.59, 8.5, 19.14], [-8.15, 10.69, 19.18], [-5.22, 14.31, 19.34], [-10.34, 10.43, 19.38], [-7.39, 14.63, 19.36], [2.25, 6.6, 19.49], [-3.66, 10.19, 19.65], [-1.29, 4.02, 19.6], [-9.71, 8.34, 19.72], [1.67, 5.1, 20.97], [5.01, 7.57, 21.11], [-6.74, 9.12, 21.1], [-7.93, 13.36, 21.1], [-7.57, 11.24, 21.24], [-1.66, 7.04, 21.2], [-5.42, 11.62, 21.34], [1.98, 2.96, 21.37], [-0.44, 5.21, 21.37], [-4.61, 9.53, 21.5], [-0.75, 8.33, 22.73], [4.14, 6.4, 22.74], [1.94, 6.25, 22.84], [-0.43, 2.17, 22.97], [-4.37, 12.54, 22.96], [1.45, 8.39, 23.14], [-5.65, 14.23, 23.01], [-7.91, 10.55, 23.31], [-10.1, 10.29, 23.19], [-5.23, 8.42, 23.43], [-1.29, 13.3, 6.58], [-3.64, 7.74, 6.51], [2.01, 9.11, 6.51], [-5.06, 4.96, 6.59], [1.26, 11.17, 6.78], [-4.66, 15.38, 6.8], [-2.59, 3.16, 6.9], [-1.0, 11.29, 6.85], [-3.39, 13.69, 6.68], [4.1, 9.49, 6.96], [-9.61, 8.27, 8.12], [-4.63, 6.38, 8.09], [-6.92, 6.17, 8.25], [-3.42, 10.55, 8.41], [-1.44, 4.14, 8.34], [1.44, 8.33, 8.42], [-2.49, 6.11, 8.52], [0.95, 10.46, 8.77], [-1.32, 10.31, 8.72], [3.61, 8.45, 8.78], [-4.24, 15.51, 10.08], [-2.5, 3.15, 10.13], [-4.91, 5.44, 10.1], [-3.4, 13.44, 10.22], [-7.19, 5.51, 10.32], [-1.3, 1.33, 10.29], [-0.98, 11.73, 10.38], [-8.06, 7.6, 10.47], [-2.14, 9.11, 10.48], [-4.62, 3.29, 10.53], [-5.08, 8.36, 11.8], [-1.67, 4.32, 11.88], [-5.21, 14.86, 11.89], [0.7, 10.13, 12.04], [-4.43, 6.27, 12.12], [-1.48, 10.45, 12.12], [-3.66, 10.77, 12.21], [-6.62, 6.04, 12.36], [-7.19, 8.22, 12.36], [-3.79, 4.18, 12.44], [-1.28, 0.91, 13.69], [-0.83, 11.77, 13.77], [-3.79, 13.31, 13.78], [-1.98, 9.18, 13.86], [-4.63, 15.4, 13.93], [1.28, 11.22, 13.93], [-8.42, 7.46, 14.01], [-3.93, 7.13, 14.09], [2.51, 9.41, 14.1], [-7.59, 5.36, 14.17], [-3.66, 4.09, 15.42], [-1.67, 10.59, 15.5], [-0.97, 2.05, 15.51], [-6.36, 6.41, 15.66], [1.48, 8.36, 15.74], [-4.43, 12.54, 15.74], [0.45, 10.31, 15.83], [-4.94, 14.68, 15.98], [-4.24, 6.13, 15.98], [-2.25, 12.63, 16.06], [1.67, 11.36, 17.31], [-8.42, 7.31, 17.39], [-1.98, 9.59, 17.4], [2.51, 9.26, 17.48], [-1.28, 1.32, 17.56], [-7.19, 5.5, 17.56], [-3.93, 7.54, 17.63], [-2.12, 3.41, 17.71], [-5.08, 4.95, 17.72], [-10.54, 7.45, 17.8], [-2.15, 12.56, 19.07], [1.3, 8.51, 19.16], [0.74, 10.7, 19.18], [-2.24, 5.95, 19.32], [-1.47, 10.46, 19.35], [-4.43, 6.27, 19.37], [-6.6, 6.61, 19.46], [-0.73, 1.82, 19.66], [-4.25, 12.4, 19.6], [-0.82, 8.37, 19.72], [-7.18, 5.14, 20.95], [-3.79, 7.56, 21.12], [2.1, 9.1, 21.17], [-4.93, 5.02, 21.13], [1.31, 11.26, 21.23], [-4.65, 15.41, 21.29], [-2.46, 3.28, 21.37], [-0.99, 11.34, 21.34], [-3.4, 13.58, 21.42], [4.24, 9.53, 21.51], [-9.56, 8.37, 22.64], [-4.6, 6.41, 22.82], [-6.85, 6.29, 22.73], [-3.4, 10.57, 23.04], [-1.36, 4.19, 22.96], [-7.4, 8.38, 23.0], [-2.49, 5.99, 23.06], [0.91, 10.6, 23.27], [-1.28, 10.33, 23.13], [3.65, 8.38, 23.56], [-9.85, 7.54, 36.68], [0.33, 1.27, 36.69], [3.46, 9.63, 36.45], [4.75, 7.54, 36.44], [-1.01, 1.27, 34.34], [3.32, 7.54, 34.34], [-5.48, 15.9, 34.48], [-9.96, 9.63, 34.48], [-9.96, 7.54, 32.28], [0.45, 1.27, 32.28], [-8.47, 9.63, 32.3], [4.87, 7.54, 32.3], [-1.05, 1.33, 30.19], [3.41, 7.62, 30.2], [-5.54, 15.91, 30.11], [-9.91, 9.61, 30.17], [-9.74, 7.65, 28.23], [0.37, 1.41, 28.05], [3.4, 9.7, 28.01], [4.85, 7.61, 27.86], [-1.0, 1.16, 24.43], [3.45, 7.81, 25.41], [-11.02, 7.84, 26.17], [-9.91, 10.01, 26.15], [-3.94, 3.36, 36.68], [-5.58, 5.45, 36.69], [-2.45, 13.81, 36.45], [-1.16, 11.72, 36.44], [-6.93, 5.45, 34.34], [-2.59, 11.72, 34.34], [0.44, 11.72, 34.48], [-4.04, 5.45, 34.48], [-4.05, 3.36, 32.28], [-5.46, 5.45, 32.28], [-2.56, 5.45, 32.3], [-1.04, 11.72, 32.3], [-6.85, 5.4, 30.05], [-2.59, 11.73, 30.31], [0.41, 11.62, 30.19], [-4.09, 5.4, 30.11], [-4.34, 3.5, 27.83], [-6.32, 5.23, 26.7], [-2.53, 13.8, 28.11], [-1.2, 11.59, 28.22], [-7.22, 5.46, 24.28], [-2.63, 11.65, 25.91], [0.79, 11.73, 24.99], [-3.89, 5.5, 25.76], [1.97, 3.36, 36.68], [0.33, 5.45, 36.69], [-2.45, 5.45, 36.45], [-1.16, 3.36, 36.44], [-1.01, 5.45, 34.34], [-2.59, 3.36, 34.34], [0.44, 3.36, 34.48], [1.87, 5.45, 34.48], [1.86, 3.36, 32.28], [0.45, 5.45, 32.28], [3.35, 5.45, 32.3], [-1.04, 3.36, 32.3], [-1.08, 5.45, 30.17], [-2.56, 3.37, 30.05], [0.51, 3.39, 30.07], [1.9, 5.47, 30.2], [2.27, 3.77, 27.74], [0.41, 5.52, 28.04], [-2.58, 5.42, 28.02], [-0.98, 3.46, 27.99], [-1.12, 5.56, 25.97], [-2.48, 3.24, 26.03], [0.36, 3.51, 25.77], [1.54, 5.55, 24.86], [-3.94, 7.54, 36.68], [-5.58, 9.63, 36.69], [-8.36, 9.63, 36.45], [-7.07, 7.54, 36.44], [-6.93, 9.63, 34.34], [-8.5, 7.54, 34.34], [-5.48, 7.54, 34.48], [-4.04, 9.63, 34.48], [-4.05, 7.54, 32.28], [-5.46, 9.63, 32.28], [-2.56, 9.63, 32.3], [-6.95, 7.54, 32.3], [-6.9, 9.66, 30.1], [-8.39, 7.53, 30.27], [-5.5, 7.54, 30.26], [-4.11, 9.66, 30.1], [-4.33, 7.22, 28.09], [-5.47, 9.64, 27.43], [-8.36, 9.77, 28.04], [-6.94, 7.54, 28.14], [-4.22, 9.6, 24.45], [-8.25, 7.91, 26.06], [-5.46, 7.51, 25.68], [-2.84, 7.85, 26.2], [1.97, 7.54, 36.68], [0.33, 9.63, 36.69], [-2.45, 9.63, 36.45], [-1.16, 7.54, 36.44], [-1.01, 9.63, 34.34], [-2.59, 7.54, 34.34], [0.44, 7.54, 34.48], [1.87, 9.63, 34.48], [1.86, 7.54, 32.28], [0.45, 9.63, 32.28], [3.35, 9.63, 32.3], [-1.04, 7.54, 32.3], [-1.13, 9.58, 30.22], [-2.61, 7.51, 30.13], [0.46, 7.52, 30.11], [1.95, 9.63, 30.22], [2.26, 7.26, 27.89], [0.46, 9.48, 28.3], [-2.67, 9.54, 28.06], [-1.09, 7.51, 28.03], [-0.91, 9.7, 26.21], [-1.56, 7.27, 24.03], [0.47, 7.56, 26.03], [1.73, 9.64, 26.18], [-3.94, 11.72, 36.68], [-5.58, 13.81, 36.69], [3.46, 5.45, 36.45], [-7.07, 11.72, 36.44], [-6.93, 13.81, 34.34], [-8.5, 11.72, 34.34], [-5.48, 11.72, 34.48], [-4.04, 13.81, 34.48], [-4.05, 11.72, 32.28], [-5.46, 13.81, 32.28], [-2.56, 13.81, 32.3], [-6.95, 11.72, 32.3], [-7.13, 13.84, 29.89], [-8.45, 11.68, 30.19], [-5.55, 11.81, 30.17], [-4.03, 13.85, 30.16], [-4.0, 11.74, 28.2], [-5.38, 13.99, 27.89], [-7.72, 13.77, 26.36], [-6.89, 11.82, 27.94], [-5.73, 14.37, 24.76], [-7.65, 11.21, 25.01], [-5.33, 12.18, 26.03], [-3.54, 14.01, 25.88]], "relaxed_positions_A": [[1.67, 4.94, 6.58], [5.23, 7.74, 6.51], [-6.86, 9.11, 6.51], [-8.02, 13.32, 6.59], [-7.61, 11.17, 6.78], [-1.71, 7.02, 6.8], [-5.55, 11.52, 6.9], [1.95, 2.93, 6.85], [-0.44, 5.33, 6.68], [-4.77, 9.49, 6.96], [-0.74, 8.27, 8.12], [4.24, 6.38, 8.09], [1.95, 6.17, 8.25], [-0.46, 2.19, 8.41], [-4.39, 12.5, 8.34], [-7.42, 8.33, 8.42], [-5.45, 14.47, 8.52], [-7.92, 10.46, 8.77], [-10.19, 10.31, 8.72], [-5.26, 8.45, 8.78], [-1.29, 7.15, 10.08], [-5.45, 11.51, 10.13], [-7.87, 13.8, 10.1], [-0.45, 5.08, 10.22], [1.68, 5.51, 10.32], [-4.26, 9.69, 10.29], [1.97, 3.37, 10.38], [0.81, 7.6, 10.47], [-11.0, 9.11, 10.48], [-7.57, 11.65, 10.53], [3.79, 8.36, 11.8], [-4.63, 12.68, 11.88], [-2.25, 6.5, 11.89], [-8.16, 10.13, 12.04], [4.43, 6.27, 12.12], [1.48, 2.09, 12.12], [-0.7, 2.41, 12.21], [2.25, 6.04, 12.36], [1.67, 8.22, 12.36], [-6.74, 12.55, 12.44], [-4.24, 9.27, 13.69], [2.12, 3.41, 13.77], [-0.83, 4.95, 13.78], [-10.85, 9.18, 13.86], [-1.67, 7.04, 13.93], [-7.59, 11.22, 13.93], [0.45, 7.46, 14.01], [4.94, 7.13, 14.09], [-6.36, 9.41, 14.1], [1.28, 5.36, 14.17], [-6.62, 12.45, 15.42], [1.28, 2.23, 15.5], [-3.93, 10.41, 15.51], [2.51, 6.41, 15.66], [-7.39, 8.36, 15.74], [-1.48, 4.18, 15.74], [-8.42, 10.31, 15.83], [-1.98, 6.31, 15.98], [-7.19, 14.49, 15.98], [0.7, 4.27, 16.06], [-7.19, 11.36, 17.31], [0.45, 7.31, 17.39], [-10.85, 9.59, 17.4], [-6.36, 9.26, 17.48], [-4.24, 9.68, 17.56], [1.67, 5.5, 17.56], [4.94, 7.54, 17.63], [-5.08, 11.78, 17.71], [-8.04, 13.31, 17.72], [-1.67, 7.45, 17.8], [0.82, 4.16, 19.03], [-7.61, 8.5, 19.12], [-8.17, 10.68, 19.13], [-5.21, 14.31, 19.3], [-10.35, 10.43, 19.37], [-7.39, 14.63, 19.34], [2.26, 6.6, 19.41], [-3.65, 10.22, 19.6], [-1.27, 4.02, 19.59], [-9.73, 8.34, 19.67], [1.68, 5.11, 20.9], [5.01, 7.58, 21.05], [-6.75, 9.14, 21.01], [-7.93, 13.35, 21.03], [-7.58, 11.24, 21.19], [-1.66, 7.02, 21.17], [-5.43, 11.62, 21.27], [1.99, 2.96, 21.31], [-0.44, 5.18, 21.33], [-4.62, 9.54, 21.44], [-0.76, 8.34, 22.65], [4.12, 6.44, 22.64], [1.97, 6.41, 22.52], [-0.42, 2.2, 22.88], [-4.39, 12.53, 22.9], [1.46, 8.39, 23.03], [-5.66, 14.23, 22.92], [-7.92, 10.54, 23.21], [-10.1, 10.26, 23.12], [-5.24, 8.46, 23.26], [-1.29, 13.3, 6.58], [-3.64, 7.74, 6.51], [2.01, 9.11, 6.51], [-5.06, 4.96, 6.59], [1.26, 11.17, 6.78], [-4.66, 15.38, 6.8], [-2.59, 3.16, 6.9], [-1.0, 11.29, 6.85], [-3.39, 13.69, 6.68], [4.1, 9.49, 6.96], [-9.61, 8.27, 8.12], [-4.63, 6.38, 8.09], [-6.92, 6.17, 8.25], [-3.42, 10.55, 8.41], [-1.44, 4.14, 8.34], [1.44, 8.33, 8.42], [-2.49, 6.11, 8.52], [0.95, 10.46, 8.77], [-1.32, 10.31, 8.72], [3.61, 8.45, 8.78], [-4.24, 15.51, 10.08], [-2.5, 3.15, 10.13], [-4.91, 5.44, 10.1], [-3.4, 13.44, 10.22], [-7.19, 5.51, 10.32], [-1.3, 1.33, 10.29], [-0.98, 11.73, 10.38], [-8.06, 7.6, 10.47], [-2.14, 9.11, 10.48], [-4.62, 3.29, 10.53], [-5.08, 8.36, 11.8], [-1.67, 4.32, 11.88], [-5.21, 14.86, 11.89], [0.7, 10.13, 12.04], [-4.43, 6.27, 12.12], [-1.48, 10.45, 12.12], [-3.66, 10.77, 12.21], [-6.62, 6.04, 12.36], [-7.19, 8.22, 12.36], [-3.79, 4.18, 12.44], [-1.28, 0.91, 13.69], [-0.83, 11.77, 13.77], [-3.79, 13.31, 13.78], [-1.98, 9.18, 13.86], [-4.63, 15.4, 13.93], [1.28, 11.22, 13.93], [-8.42, 7.46, 14.01], [-3.93, 7.13, 14.09], [2.51, 9.41, 14.1], [-7.59, 5.36, 14.17], [-3.66, 4.09, 15.42], [-1.67, 10.59, 15.5], [-0.97, 2.05, 15.51], [-6.36, 6.41, 15.66], [1.48, 8.36, 15.74], [-4.43, 12.54, 15.74], [0.45, 10.31, 15.83], [-4.94, 14.68, 15.98], [-4.24, 6.13, 15.98], [-2.25, 12.63, 16.06], [1.67, 11.36, 17.31], [-8.42, 7.31, 17.39], [-1.98, 9.59, 17.4], [2.51, 9.26, 17.48], [-1.28, 1.32, 17.56], [-7.19, 5.5, 17.56], [-3.93, 7.54, 17.63], [-2.12, 3.41, 17.71], [-5.08, 4.95, 17.72], [-10.54, 7.45, 17.8], [-2.13, 12.55, 19.04], [1.29, 8.51, 19.14], [0.71, 10.69, 19.13], [-2.25, 5.94, 19.28], [-1.47, 10.46, 19.34], [-4.43, 6.28, 19.36], [-6.61, 6.61, 19.43], [-0.73, 1.84, 19.62], [-4.23, 12.4, 19.59], [-0.83, 8.37, 19.67], [-7.17, 5.13, 20.92], [-3.78, 7.58, 21.02], [2.1, 9.16, 21.08], [-4.94, 5.03, 21.08], [1.29, 11.26, 21.17], [-4.66, 15.39, 21.26], [-2.48, 3.28, 21.31], [-0.98, 11.34, 21.29], [-3.4, 13.57, 21.37], [4.23, 9.54, 21.47], [-9.54, 8.37, 22.53], [-4.61, 6.46, 22.74], [-6.84, 6.31, 22.66], [-3.4, 10.58, 22.94], [-1.4, 4.19, 22.9], [-7.38, 8.4, 22.91], [-2.5, 6.01, 22.94], [0.89, 10.6, 23.16], [-1.27, 10.32, 23.07], [3.64, 8.42, 23.46], [-9.85, 7.55, 36.78], [0.34, 1.28, 36.79], [3.47, 9.64, 36.55], [4.76, 7.55, 36.55], [-1.01, 1.27, 34.44], [3.33, 7.54, 34.44], [-5.47, 15.9, 34.58], [-9.95, 9.63, 34.59], [-9.96, 7.55, 32.39], [0.46, 1.28, 32.39], [-8.47, 9.64, 32.41], [4.88, 7.55, 32.4], [-1.03, 1.33, 30.27], [3.42, 7.62, 30.27], [-5.51, 15.89, 30.2], [-9.9, 9.61, 30.25], [-9.73, 7.65, 28.29], [0.44, 1.41, 28.09], [3.38, 9.69, 28.09], [4.88, 7.61, 27.89], [-1.04, 1.23, 24.35], [3.47, 7.8, 25.35], [-10.96, 7.87, 26.13], [-9.83, 10.03, 26.11], [-3.93, 3.37, 36.78], [-5.57, 5.46, 36.79], [-2.44, 13.82, 36.55], [-1.15, 11.73, 36.55], [-6.92, 5.45, 34.44], [-2.58, 11.72, 34.44], [0.44, 11.72, 34.58], [-4.04, 5.45, 34.59], [-4.04, 3.37, 32.39], [-5.46, 5.46, 32.39], [-2.55, 5.46, 32.41], [-1.03, 11.73, 32.4], [-6.8, 5.4, 30.06], [-2.59, 11.76, 30.4], [0.44, 11.62, 30.26], [-4.05, 5.39, 30.21], [-4.33, 3.5, 27.9], [-6.35, 5.06, 26.66], [-2.54, 13.78, 28.15], [-1.23, 11.55, 28.3], [-7.22, 5.52, 24.24], [-2.74, 11.59, 25.94], [0.97, 11.68, 24.9], [-3.82, 5.46, 25.72], [1.98, 3.37, 36.78], [0.34, 5.46, 36.79], [-2.44, 5.45, 36.55], [-1.15, 3.37, 36.55], [-1.01, 5.45, 34.44], [-2.58, 3.36, 34.44], [0.44, 3.36, 34.58], [1.88, 5.45, 34.59], [1.87, 3.37, 32.39], [0.46, 5.46, 32.39], [3.36, 5.46, 32.41], [-1.03, 3.37, 32.4], [-1.08, 5.44, 30.24], [-2.58, 3.34, 30.14], [0.51, 3.38, 30.18], [1.89, 5.46, 30.3], [2.27, 3.75, 27.86], [0.41, 5.49, 28.1], [-2.55, 5.39, 28.05], [-0.99, 3.41, 28.1], [-1.08, 5.55, 25.99], [-2.44, 3.21, 26.07], [0.33, 3.45, 25.83], [1.77, 5.48, 25.46], [-3.93, 7.55, 36.78], [-5.57, 9.64, 36.79], [-8.35, 9.64, 36.55], [-7.06, 7.55, 36.55], [-6.92, 9.63, 34.44], [-8.5, 7.54, 34.44], [-5.47, 7.54, 34.58], [-4.04, 9.63, 34.59], [-4.04, 7.55, 32.39], [-5.46, 9.64, 32.39], [-2.55, 9.64, 32.41], [-6.95, 7.55, 32.4], [-6.87, 9.65, 30.13], [-8.37, 7.51, 30.35], [-5.46, 7.55, 30.35], [-4.09, 9.66, 30.19], [-4.31, 7.15, 28.18], [-5.44, 9.59, 27.41], [-8.34, 9.76, 28.08], [-6.91, 7.5, 28.2], [-4.23, 9.55, 24.36], [-8.19, 7.89, 26.09], [-5.46, 7.39, 25.81], [-2.84, 7.83, 26.2], [1.98, 7.55, 36.78], [0.34, 9.64, 36.79], [-2.44, 9.64, 36.55], [-1.15, 7.55, 36.55], [-1.01, 9.63, 34.44], [-2.58, 7.54, 34.44], [0.44, 7.54, 34.58], [1.88, 9.63, 34.59], [1.87, 7.55, 32.39], [0.46, 9.64, 32.39], [3.36, 9.64, 32.41], [-1.03, 7.55, 32.4], [-1.12, 9.59, 30.31], [-2.59, 7.5, 30.2], [0.46, 7.51, 30.18], [1.94, 9.6, 30.31], [2.26, 7.23, 27.93], [0.49, 9.43, 28.34], [-2.66, 9.48, 28.13], [-1.09, 7.49, 28.05], [-0.89, 9.76, 26.21], [-1.57, 7.27, 23.98], [0.46, 7.57, 25.99], [1.78, 9.63, 26.17], [-3.93, 11.73, 36.78], [-5.57, 13.82, 36.79], [3.47, 5.45, 36.55], [-7.06, 11.73, 36.55], [-6.92, 13.81, 34.44], [-8.5, 11.72, 34.44], [-5.47, 11.72, 34.58], [-4.04, 13.81, 34.59], [-4.04, 11.73, 32.39], [-5.46, 13.82, 32.39], [-2.55, 13.82, 32.41], [-6.95, 11.73, 32.4], [-7.13, 13.84, 29.93], [-8.43, 11.66, 30.29], [-5.54, 11.83, 30.27], [-4.03, 13.85, 30.23], [-4.01, 11.71, 28.26], [-5.34, 13.96, 27.95], [-7.65, 13.77, 26.46], [-6.85, 11.78, 28.03], [-5.73, 14.39, 24.69], [-7.67, 11.28, 24.9], [-5.36, 12.18, 26.03], [-3.54, 14.0, 25.91]], "largest_force_eV_per_A": 0.041}, "notes_on_the_results": {"known_limit": "Against measurements of liquid metals on crystals with a gap, this method's works of separation did worse than predicting no change. They are those of ideal, clean faces, and can be many times the measured ones, above all on diamond, SiC and nitrides. Where our DFT code holds a lanthanide's 4f shell in the core, it uses pslibrary's PAW files with an added f projector. That projector was set by agreement with VASP, so a repeat in VASP isn't wholly independent. ", "warnings": ["The joined cell has rearranged, moving an atom of Li in LiZn by 3.2 Å, and another search could end elsewhere.", "The crystals have begun to react or mix, and the values include that. These atoms have lost at least half of their shortest bonds to their own crystal, and are bonded to the other: 1 Li of LiZn (from Li to O)."]}, "run_times": ["structure search with the learned potential PET-MAD and D3 (344 atoms): 996 s on 16 vCPUs (AMD EPYC).", "r²SCAN+rVV10 potentials and edges of a bulk crystal in our DFT code (40 atoms): 13 s on 16 vCPUs (AMD EPYC).", "HSE06 band edges of a bulk crystal in our DFT code (40 atoms): 102 s on 60 vCPUs (AMD EPYC).", "r²SCAN+rVV10 relaxation of a slab in our DFT code, 6 runs (200 to 344 atoms): 2,119 to 22,208 s each on 16 vCPUs (AMD EPYC).", "r²SCAN+rVV10 single point of a slab in our DFT code, 2 runs (344 atoms): 1,879 to 4,904 s each on 60 vCPUs (AMD EPYC, Intel Xeon).", "r²SCAN+rVV10 single point of a slab in our DFT code, 2 runs (200 atoms): 996 to 1,434 s each on 16 vCPUs (AMD EPYC).", "r²SCAN+rVV10 relaxation of a slab in our DFT code (144 atoms): 144 s on 16 vCPUs (Intel Xeon).", "r²SCAN+rVV10 single point of a slab in our DFT code (144 atoms): 201 s on 16 vCPUs (AMD EPYC)."]}